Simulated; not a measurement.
{"formula": "IrAt3", "space_group": "C2/m", "property": "orbital make-up of the electronic states", "method": {"name": "r²SCAN+rVV10, with Löwdin's projections of the states", "program": "our DFT code", "known_error": "In our tests on 61 crystals, our DFT code and VASP agreed within 0.05 eV on a centre and 1 point on a share nine times in ten, but another choice of orbitals often changes a share by 10 to 60% of itself, and typically moves a centre by 0.1 eV, or by 0.3 for an early metal's d and 0.7 for a metal's p."}, "notes": ["Our DFT code projects the states on free atoms' orbitals, made orthogonal by Löwdin's method, and our own script averages over energy, so counts and shares are approximate.", "A shell's centre is the mean energy of the middle 80% of its filled states, over all its element's atoms, and its marks are the means around their 10% and 90% points. Its count includes its share of the bonds, so a formally empty shell has one too.", "Energies are from the valence-band top, and states are counted down to −12 eV, or −17 for At 6p. A shell may have gaps between its marks, so its centre is a mean and needn't be a level. Weight in a distant band can pull a mark far out, and the centre too.", "The shares of the highest filled and the lowest empty state are means over any states that are degenerate with them. Those within 0.3 eV can differ, since a flatter band nearby can outweigh that state.", "The rest of the states lies in shells that aren't named, such as most elements' outer s, or in no orbital, as between the atoms. Most metals' empty p shells aren't projected on, so their neighbours' counts and shares take in part of that weight.", "These states are calculated without spin–orbit coupling, which would split At 6p and Ir 5d, and could mix or swap the make-up of the band edges.", "The remaining notes are on the crystal's structure and ground state.", "Nearly all the compounds of At from which the hull is built are copies of like elements' compounds, so a missing competing phase is likelier than usual.", "Spin–orbit coupling, left out unless a result names it, is strong in At. In our r²SCAN tests it raised four astatides' formation energies by 0.2 eV per At atom, lowered KAtF₄'s by as much, and narrowed the astatides' gaps by up to 0.9 eV.", "The ground state's two gaps alone don't show whether spin–orbit coupling has inverted the bands.", "With spin–orbit coupling a gap in r²SCAN+rVV10 is usually too narrow, unless the bands are inverted, so it needn't be nearer the real one than the gap without."], "caution": "The crystal's structure or ground state is in some doubt; see the notes after the results.", "structure": {"cell": {"a": 7.024, "b": 12.168, "c": 6.975, "beta": 107.86}, "sites": [["Ir", "4g", 0, 0.1666, 0], ["At", "4i", 0.2198, 0, 0.2363], ["At", "8j", 0.2464, 0.3242, 0.2335]], "relaxed_in": "r²SCAN+rVV10", "starting_structure": "a guess, made by putting other elements into another crystal's structure, with its cell estimated from like compounds, by learned potentials and a fit to DFT's volumes"}, "values": {"filled_shells": {"Ir 5d": {"electrons_per_atom": 8.0, "centre_eV": -2.43, "lower_mark_eV": -4.4, "upper_mark_eV": -0.6}, "At 6p": {"electrons_per_atom": 5.0, "centre_eV": -2.82, "lower_mark_eV": -5.0, "upper_mark_eV": -0.6}}, "shares_within_0.3_eV_of_the_valence_band_top_percent": {"At 6p": 66, "Ir 5d": 33, "the rest": 1}, "shares_within_0.3_eV_of_the_conduction_band_bottom_percent": {"At 6p": 46, "Ir 5d": 46, "the rest": 8}, "shares_of_the_highest_filled_state_percent": {"At 6p": 58, "Ir 5d": 41, "the rest": 1}, "shares_of_the_lowest_empty_state_percent": {"Ir 5d": 49, "At 6p": 43, "the rest": 8}}, "ground_state": {"method": "r²SCAN+rVV10", "program": "our DFT code", "energy_above_hull_meV_per_atom": 0, "magnetic_order": "none"}, "notes_on_the_results": {"notes": ["The remaining notes are on the crystal's structure and ground state.", "At its size, the gap in r²SCAN+rVV10 is typically 20 to 40% too narrow, by our tests, and can be under half the real one."]}, "run_times": {"this_property": ["Our DFT code, r²SCAN+rVV10 single point with density of states (8 atoms, 100 k-points, 900-point k-mesh for the density of states): 63 s on 16 vCPUs (Intel Xeon)."]}}